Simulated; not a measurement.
{"material": "I4₁/a BaAu₂O₄(110) on R-3 MgTiO₃(0001)", "family": "junctions of semiconductors and insulators", "design": {"substrate": "MgTiO3", "film": "BaAu2O4", "fit": 1}, "method": "One abrupt interface between two stoichiometric slabs in vacuum, at 0 K, with the film strained to the substrate. Indices are on the axes of each space group's standard setting. Each crystal was relaxed beforehand in r²SCAN+rVV10 in VASP. The learned potential PET-MAD ranked its faces and endings, and with D3 chose the arrangement, and but for magnetic metals and some other magnets set the film's thinning and inner displacements and each slab's far face, which DFT holds as they are. r²SCAN+rVV10 in our DFT code (PAW, 480 eV, dipole correction) relaxed up to 6 Å on each side of the interface, and the same atoms of each slab alone, for up to three pairs of endings. The values are those of the pair with the highest work of separation less the cost of its two cuts, which is the potential's less what the bare slabs gain in DFT. Band edges are those of the unstrained bulk crystals in HSE06, plus any spin–orbit shift from r²SCAN in VASP, lined up by the atoms' potentials in each slab's middle, and followed to the interface along any field there.", "check_against_measurements": {"summary": "The valence offsets were compared with published measurements on 103 pairs, whatever face was measured, and the conduction offsets on 40, many of them derived from measured gaps. They were 0.91 and 0.93 eV off (root mean square). Half of the valence offsets were within 0.38 eV, but 19 missed by over 1 eV, and the worst by 3.9 eV. Sorted afterwards, those with a face that is said to be made neutral by a partly filled plane, or with a warning of a field, did no better than predicting no change, and those with a gap of over 6 eV were about 1.2 eV off. The work and the dipole are unchecked. About a fifth of the library was added after this comparison: most of its magnets, ordered alloys and semimetals, every crystal of over 24 atoms, and those with Pr, Nd or a noble gas.", "properties": {"valence offset": {"bar": "missed, with a mean error in a change of 0.92 eV, against a bar of 0.35 and 1.76 for predicting no change", "least_change_taken_as_resolved": "0.95 eV"}, "conduction offset": {"bar": "missed, with a mean error in a change of 0.70 eV, against a bar of 0.35 and 1.42 for predicting no change", "least_change_taken_as_resolved": "0.95 eV"}}}, "known_limit": "Our DFT code often warns that a k-mesh, which is shifted off Γ, lacks the crystal's symmetry. For 107 bulk crystals with that warning, the HSE06 gaps were within 0.1 eV of VASP's. Its effect on the slabs is untested.", "warnings": ["Nothing tests how far the two crystals would react in time, or whether this interface could be grown. Other faces, endings or oxygen contents can give very different values."], "caution": "Some of these results are doubtful; see the notes after them.", "substrate": {"formula": "MgTiO3", "space_group": "R-3", "lattice_lengths_A": [5.045, 5.045, 13.805], "face": "(0001)", "cells_in_the_ending": 1, "outer_planes_before_relaxing": "Mg, O₃ at 0.9 Å, Ti at 1.7 Å, Ti at 2.3 Å", "on_the_relaxed_bare_face": "each element's outermost atom lies at a depth of 0.0 Å for Mg, 0.3 Å for O and 1.2 Å for Ti", "hse06_gap_eV": 5.27, "r2scan_rvv10_gap_without_spin_orbit_coupling_eV": 4.02, "spin_orbit_coupling_included": false, "bare_ionisation_energy_eV": 7.2, "bare_electron_affinity_eV": 1.93}, "film": {"formula": "BaAu2O4", "space_group": "I4_1/a", "lattice_lengths_A": [6.426, 6.426, 10.284], "face": "(110)", "cells_in_the_ending": 1, "outer_planes_before_relaxing": "Au, O₂ at 0.7 Å, Ba at 1.1 Å, O₂ at 1.6 Å (the cut goes through a plane of Au₂, and leaves it partly filled, with Au)", "on_the_relaxed_bare_face": "each element's outermost atom lies at a depth of 0.0 Å for O, 0.6 Å for Au and 1.5 Å for Ba", "note": "The lattice lengths are the unstrained crystal's, and the bare levels the strained film's.", "hse06_gap_eV": 3.01, "r2scan_rvv10_gap_without_spin_orbit_coupling_eV": 1.83, "spin_orbit_coupling_included": true, "bare_ionisation_energy_eV": 7.2, "bare_electron_affinity_eV": 4.19}, "fit": "2 cells of BaAu₂O₄(110) on 4 of MgTiO₃(0001), with [1-10] along [10-10], in 88.2 Å² and 272 atoms; the film is strained by −1.9% and −3.9% in the plane and +3.8% along its normal", "values": {"valence_offset_eV": 1.54, "conduction_offset_eV": -0.72, "work_of_separation_J_per_m2": 1.76, "shortest_distance_across_A": 1.92, "interface_dipole_eV": 1.54, "alignment": "straddling (type I), with the lower conduction edge in BaAu₂O₄ and the higher valence edge in BaAu₂O₄"}, "standard_errors": {}, "definitions": {"valence_offset_eV": "The film's valence edge less the substrate's.", "conduction_offset_eV": "The film's conduction edge less the substrate's.", "work_of_separation_J_per_m2": "The energy to part the interface into two relaxed slabs, with the film still strained.", "shortest_distance_across_A": "The shortest distance between an atom of the substrate and one of the film.", "interface_dipole_eV": "How far joining raises the film's levels against the substrate's, from where a common vacuum level puts them."}, "search": ["the learned potential PET-MAD, with D3's dispersion, relaxed 32 placings, and has a work of separation of 1.78 J/m² for this one", "MgTiO₃ ends, before relaxing and in one cell of its face, in Mg, O₃ at 0.9 Å, Ti at 1.7 Å, Ti at 2.3 Å", "BaAu₂O₄ ends, before relaxing and in one cell of its face, in Au, O₂ at 0.7 Å, Ba at 1.1 Å, O₂ at 1.6 Å (the cut goes through a plane of Au₂, and leaves it partly filled, with Au)"], "other_endings": [], "bonding": "shortest distance across 1.92 Å (O–Mg, the film's atom first); contacts within 1.17 times their covalent radii and 0.7 Å of both atoms' shortest: O–Mg 9.1 per nm² at 1.92–2.13 Å, Au–O 4.5 per nm² at 2.00–2.06 Å, Au–Ti 1.1 per nm² at 2.70 Å, Ba–O 4.5 per nm² at 2.70–3.27 Å", "structure": {"cell_A": [[0.0, 8.738, 0.0], [-10.089, 0.0, 0.0], [0.0, 0.0, 50.4]], "symbols": "Mg O O O Ti Ti O O O Mg Mg O O O Ti Ti O O O Mg Mg O O O Ti Ti O O O Mg Mg O O O Ti Ti O O O Mg Mg O O O Ti Ti O O O Mg Mg O O O Ti Ti O O O Mg Mg O O O Ti Ti O O O Mg Mg O O O Ti Ti O O O Mg Mg O O O Ti Ti O O O Mg Mg O O O Ti Ti O O O Mg Mg O O O Ti Ti O O O Mg Mg O O O Ti Ti O O O Mg Mg O O O Ti Ti O O O Mg Mg O O O Ti Ti O O O Mg Mg O O O Ti Ti O O O Mg Mg O O O Ti Ti O O O Mg Au O O Ba O O Au Au O O Ba O O Au Au O O Ba O O Au Au O O Ba O O Au Au O O Ba O O Au Au O O Ba O O Au Au O O Ba O O Au Au O O Ba O O Au Au O O Ba O O Au Au O O Ba O O Au Au O O Ba O O Au Au O O Ba O O Au Au O O Ba O O Au Au O O Ba O O Au Au O O Ba O O Au Au O O Ba O O Au", "substrate_atoms": 160, "positions_from_the_learned_potential_A": [[-5.05, 8.74, 7.02], [-3.41, 2.73, 7.35], [-0.98, 1.59, 7.35], [-3.18, 0.05, 7.35], [-5.05, 2.91, 8.17], [-2.53, 1.46, 8.68], [-4.2, 1.59, 9.55], [-6.61, 2.84, 9.55], [-4.32, 4.31, 9.55], [-2.52, 4.37, 10.5], [-5.04, 2.91, 11.04], [-0.84, 1.29, 11.96], [-3.51, 0.08, 11.96], [-3.22, 2.99, 11.96], [-2.52, 1.46, 12.77], [-2.52, 4.37, 13.38], [-1.68, 0.17, 14.18], [-4.06, 1.37, 14.18], [-1.83, 2.83, 14.18], [-5.04, 2.91, 15.08], [-2.52, 1.46, 15.67], [-5.89, 4.2, 16.57], [-3.51, 3.0, 16.57], [-5.74, 1.54, 16.57], [-5.04, 0.0, 17.37], [-5.04, 2.91, 17.98], [-6.73, 3.08, 18.78], [-4.06, 4.28, 18.78], [-4.35, 1.37, 18.78], [-2.53, 1.44, 19.66], [-5.04, 8.73, 20.32], [-3.39, 2.76, 21.21], [-1.01, 1.56, 21.16], [-3.2, 0.06, 21.2], [-5.04, 2.88, 22.1], [-2.42, 1.55, 22.48], [-4.11, 1.54, 23.47], [-6.51, 2.57, 23.59], [-4.31, 4.3, 23.53], [-2.39, 4.5, 24.2], [-7.57, 4.37, 7.02], [-5.94, 7.1, 7.35], [-3.5, 5.96, 7.35], [-5.71, 4.42, 7.35], [-7.57, 7.28, 8.17], [-5.05, 5.82, 8.68], [-6.72, 5.96, 9.55], [-9.14, 7.21, 9.55], [-6.85, 8.68, 9.55], [-5.05, 0.0, 10.5], [-7.57, 7.28, 11.04], [-3.36, 5.66, 11.96], [-6.03, 4.45, 11.96], [-5.74, 7.36, 11.96], [-5.04, 5.82, 12.77], [-5.04, 8.74, 13.38], [-4.2, 4.53, 14.18], [-6.58, 5.74, 14.18], [-4.35, 7.2, 14.18], [-7.57, 7.28, 15.08], [-5.04, 5.82, 15.67], [-8.41, 8.57, 16.57], [-6.03, 7.37, 16.57], [-8.26, 5.91, 16.57], [-7.57, 4.37, 17.37], [-7.57, 7.28, 17.98], [-9.25, 7.45, 18.78], [-6.58, 8.65, 18.78], [-6.87, 5.74, 18.78], [-5.04, 5.82, 19.71], [-7.55, 4.38, 20.29], [-5.91, 7.07, 21.25], [-3.5, 5.89, 21.19], [-5.74, 4.39, 21.28], [-7.6, 7.39, 22.03], [-5.01, 5.86, 22.62], [-6.45, 5.88, 23.81], [-9.06, 7.1, 23.44], [-6.94, 8.66, 23.29], [-6.0, 0.89, 24.62], [-0.0, 8.74, 7.02], [-8.46, 2.73, 7.35], [-6.02, 1.59, 7.35], [-8.23, 0.05, 7.35], [-0.0, 2.91, 8.17], [-7.57, 1.46, 8.68], [-9.24, 1.59, 9.55], [-1.57, 2.84, 9.55], [-9.37, 4.31, 9.55], [-7.57, 4.37, 10.5], [-0.0, 2.91, 11.04], [-5.89, 1.29, 11.96], [-8.55, 0.08, 11.96], [-8.26, 2.99, 11.96], [-7.57, 1.46, 12.77], [-7.57, 4.37, 13.38], [-6.73, 0.17, 14.18], [-9.11, 1.37, 14.18], [-6.87, 2.83, 14.18], [-0.0, 2.91, 15.08], [-7.57, 1.46, 15.67], [-0.84, 4.2, 16.57], [-8.55, 3.0, 16.57], [-0.7, 1.54, 16.57], [-10.09, 0.0, 17.37], [-0.0, 2.91, 17.98], [-1.68, 3.08, 18.78], [-9.11, 4.28, 18.78], [-9.39, 1.37, 18.78], [-7.56, 1.47, 19.65], [-0.04, 0.01, 20.27], [-8.39, 2.74, 21.14], [-5.99, 1.58, 21.18], [-8.27, 0.07, 21.12], [-10.03, 2.93, 22.08], [-7.64, 1.49, 22.5], [-9.22, 1.64, 23.3], [-1.59, 2.88, 23.4], [-9.47, 4.26, 23.25], [-5.89, 3.97, 24.84], [-2.53, 4.37, 7.02], [-0.89, 7.1, 7.35], [-8.54, 5.96, 7.35], [-0.66, 4.42, 7.35], [-2.53, 7.28, 8.17], [-0.0, 5.82, 8.68], [-1.67, 5.96, 9.55], [-4.09, 7.21, 9.55], [-1.8, 8.68, 9.55], [-0.0, 0.0, 10.5], [-2.52, 7.28, 11.04], [-8.41, 5.66, 11.96], [-0.98, 4.45, 11.96], [-0.7, 7.36, 11.96], [-10.09, 5.82, 12.77], [-0.0, 8.74, 13.38], [-9.25, 4.53, 14.18], [-1.54, 5.74, 14.18], [-9.39, 7.2, 14.18], [-2.52, 7.28, 15.08], [-10.09, 5.82, 15.67], [-3.36, 8.57, 16.57], [-0.98, 7.37, 16.57], [-3.22, 5.91, 16.57], [-2.52, 4.37, 17.37], [-2.52, 7.28, 17.98], [-4.2, 7.45, 18.78], [-1.54, 8.65, 18.78], [-1.83, 5.74, 18.78], [-10.09, 5.83, 19.65], [-2.52, 4.36, 20.26], [-0.85, 7.14, 21.16], [-8.51, 5.93, 21.18], [-0.7, 4.45, 21.11], [-2.54, 7.25, 22.03], [-0.01, 5.75, 22.42], [-1.57, 6.08, 23.37], [-3.98, 7.09, 23.38], [-1.7, 0.04, 23.46], [-0.56, 7.63, 24.82], [-5.58, 3.58, 43.38], [-1.39, 1.06, 43.19], [-4.02, 2.44, 43.16], [-6.96, 8.19, 42.76], [-3.91, 5.65, 42.11], [-6.51, 2.19, 42.21], [-0.65, 0.89, 41.3], [-3.15, 7.35, 41.45], [-4.92, 8.08, 40.88], [-2.42, 0.29, 40.59], [-4.47, 1.99, 40.38], [-2.36, 3.72, 39.94], [-4.92, 4.64, 39.55], [-5.68, 7.53, 39.1], [-8.19, 0.97, 39.05], [-6.42, 1.69, 38.48], [-3.95, 6.98, 38.25], [-1.88, 8.71, 37.9], [-3.95, 1.61, 37.54], [-1.4, 2.57, 37.35], [-5.69, 1.06, 36.72], [-3.17, 3.25, 36.72], [-4.93, 3.93, 36.1], [-7.42, 0.51, 35.9], [-4.45, 6.52, 35.54], [-7.42, 3.8, 35.19], [-4.93, 0.38, 34.99], [-5.69, 3.25, 34.36], [-3.17, 1.06, 34.36], [-1.4, 1.75, 33.73], [-3.96, 2.7, 33.54], [-6.93, 8.71, 33.19], [-3.95, 5.98, 32.83], [-6.44, 2.57, 32.63], [-0.65, 1.06, 32.01], [-3.17, 7.62, 32.01], [-4.93, 8.3, 31.38], [-2.38, 0.51, 31.19], [-4.43, 2.21, 30.88], [-2.37, 3.86, 30.45], [-4.95, 4.81, 30.25], [-5.69, 7.74, 29.62], [-8.21, 1.21, 29.64], [-6.46, 2.02, 29.1], [-3.95, 7.16, 28.83], [-1.71, 0.1, 28.34], [-3.83, 1.83, 28.27], [-1.3, 2.74, 27.82], [-5.57, 1.31, 27.47], [-3.1, 3.33, 27.21], [-4.89, 3.89, 26.52], [-7.21, 0.91, 26.34], [-4.47, 6.5, 26.28], [-7.47, 4.41, 25.92], [-4.72, 0.35, 25.95], [-3.09, 0.4, 24.87], [-0.53, 7.95, 43.38], [-6.43, 5.43, 43.19], [-9.06, 6.81, 43.16], [-1.92, 3.82, 42.76], [-8.95, 1.28, 42.11], [-1.46, 6.56, 42.21], [-5.7, 5.26, 41.3], [-8.19, 2.98, 41.45], [-9.96, 3.71, 40.88], [-7.47, 4.66, 40.59], [-9.52, 6.36, 40.38], [-7.4, 8.09, 39.94], [-9.97, 0.27, 39.55], [-0.63, 3.16, 39.1], [-3.14, 5.34, 39.05], [-1.37, 6.06, 38.48], [-8.99, 2.61, 38.25], [-6.93, 4.34, 37.9], [-9.0, 5.98, 37.54], [-6.44, 6.94, 37.35], [-0.65, 5.43, 36.72], [-8.21, 7.62, 36.72], [-9.97, 8.3, 36.1], [-2.38, 4.88, 35.9], [-9.49, 2.16, 35.54], [-2.37, 8.17, 35.19], [-9.97, 4.75, 34.99], [-0.64, 7.62, 34.36], [-8.21, 5.43, 34.36], [-6.45, 6.12, 33.73], [-9.0, 7.06, 33.54], [-1.88, 4.34, 33.19], [-9.0, 1.61, 32.83], [-1.4, 6.94, 32.63], [-5.69, 5.43, 32.01], [-8.21, 3.25, 32.01], [-9.97, 3.93, 31.38], [-7.42, 4.88, 31.19], [-9.5, 6.59, 30.85], [-7.42, 8.3, 30.46], [-9.96, 0.46, 30.26], [-0.62, 3.35, 29.6], [-3.19, 5.49, 29.64], [-1.41, 6.15, 29.06], [-8.99, 2.83, 28.77], [-6.98, 4.58, 28.46], [-9.14, 6.57, 28.07], [-6.5, 7.2, 27.86], [-0.66, 5.75, 27.25], [-8.19, 8.05, 27.11], [-9.83, 0.03, 26.26], [-2.24, 4.84, 26.21], [-9.49, 2.59, 25.79], [-2.24, 7.78, 25.96], [-10.02, 5.7, 25.45], [-8.17, 5.87, 24.82]], "relaxed_positions_A": [[-5.05, 8.74, 7.02], [-3.41, 2.73, 7.35], [-0.98, 1.59, 7.35], [-3.18, 0.05, 7.35], [-5.05, 2.91, 8.17], [-2.53, 1.46, 8.68], [-4.2, 1.59, 9.55], [-6.61, 2.84, 9.55], [-4.32, 4.31, 9.55], [-2.52, 4.37, 10.5], [-5.04, 2.91, 11.04], [-0.84, 1.29, 11.96], [-3.51, 0.08, 11.96], [-3.22, 2.99, 11.96], [-2.52, 1.46, 12.77], [-2.52, 4.37, 13.38], [-1.68, 0.17, 14.18], [-4.06, 1.37, 14.18], [-1.83, 2.83, 14.18], [-5.04, 2.91, 15.08], [-2.52, 1.46, 15.67], [-5.89, 4.2, 16.57], [-3.51, 3.0, 16.57], [-5.74, 1.54, 16.57], [-5.04, 0.0, 17.37], [-5.04, 2.91, 17.98], [-6.73, 3.08, 18.78], [-4.06, 4.28, 18.78], [-4.35, 1.37, 18.78], [-2.53, 1.44, 19.66], [-5.04, 8.73, 20.33], [-3.39, 2.76, 21.21], [-1.01, 1.56, 21.16], [-3.2, 0.06, 21.2], [-5.04, 2.89, 22.1], [-2.43, 1.55, 22.49], [-4.11, 1.54, 23.46], [-6.51, 2.57, 23.59], [-4.3, 4.3, 23.52], [-2.4, 4.5, 24.22], [-7.57, 4.37, 7.02], [-5.94, 7.1, 7.35], [-3.5, 5.96, 7.35], [-5.71, 4.42, 7.35], [-7.57, 7.28, 8.17], [-5.05, 5.82, 8.68], [-6.72, 5.96, 9.55], [-9.14, 7.21, 9.55], [-6.85, 8.68, 9.55], [-5.05, 0.0, 10.5], [-7.57, 7.28, 11.04], [-3.36, 5.66, 11.96], [-6.03, 4.45, 11.96], [-5.74, 7.36, 11.96], [-5.04, 5.82, 12.77], [-5.04, 8.74, 13.38], [-4.2, 4.53, 14.18], [-6.58, 5.74, 14.18], [-4.35, 7.2, 14.18], [-7.57, 7.28, 15.08], [-5.04, 5.82, 15.67], [-8.41, 8.57, 16.57], [-6.03, 7.37, 16.57], [-8.26, 5.91, 16.57], [-7.57, 4.37, 17.37], [-7.57, 7.28, 17.98], [-9.25, 7.45, 18.78], [-6.58, 8.65, 18.78], [-6.87, 5.74, 18.78], [-5.04, 5.82, 19.71], [-7.55, 4.38, 20.3], [-5.91, 7.07, 21.25], [-3.5, 5.89, 21.19], [-5.75, 4.39, 21.28], [-7.6, 7.39, 22.03], [-5.01, 5.86, 22.63], [-6.44, 5.87, 23.82], [-9.06, 7.11, 23.45], [-6.94, 8.66, 23.29], [-6.01, 0.89, 24.62], [-0.0, 8.74, 7.02], [-8.46, 2.73, 7.35], [-6.02, 1.59, 7.35], [-8.23, 0.05, 7.35], [-0.0, 2.91, 8.17], [-7.57, 1.46, 8.68], [-9.24, 1.59, 9.55], [-1.57, 2.84, 9.55], [-9.37, 4.31, 9.55], [-7.57, 4.37, 10.5], [-0.0, 2.91, 11.04], [-5.89, 1.29, 11.96], [-8.55, 0.08, 11.96], [-8.26, 2.99, 11.96], [-7.57, 1.46, 12.77], [-7.57, 4.37, 13.38], [-6.73, 0.17, 14.18], [-9.11, 1.37, 14.18], [-6.87, 2.83, 14.18], [0.0, 2.91, 15.08], [-7.57, 1.46, 15.67], [-0.84, 4.2, 16.57], [-8.55, 3.0, 16.57], [-0.7, 1.54, 16.57], [-10.09, 0.0, 17.37], [0.0, 2.91, 17.98], [-1.68, 3.08, 18.78], [-9.11, 4.28, 18.78], [-9.39, 1.37, 18.78], [-7.56, 1.47, 19.64], [-0.04, 0.01, 20.27], [-8.4, 2.74, 21.14], [-5.99, 1.58, 21.18], [-8.27, 0.07, 21.11], [-10.04, 2.93, 22.09], [-7.64, 1.49, 22.5], [-9.22, 1.64, 23.31], [-1.59, 2.88, 23.41], [-9.48, 4.26, 23.26], [-5.88, 3.98, 24.83], [-2.53, 4.37, 7.02], [-0.89, 7.1, 7.35], [-8.54, 5.96, 7.35], [-0.66, 4.42, 7.35], [-2.53, 7.28, 8.17], [-0.0, 5.82, 8.68], [-1.67, 5.96, 9.55], [-4.09, 7.21, 9.55], [-1.8, 8.68, 9.55], [-0.0, 0.0, 10.5], [-2.52, 7.28, 11.04], [-8.41, 5.66, 11.96], [-0.98, 4.45, 11.96], [-0.7, 7.36, 11.96], [-10.09, 5.82, 12.77], [0.0, 8.74, 13.38], [-9.25, 4.53, 14.18], [-1.54, 5.74, 14.18], [-9.39, 7.2, 14.18], [-2.52, 7.28, 15.08], [-10.09, 5.82, 15.67], [-3.36, 8.57, 16.57], [-0.98, 7.37, 16.57], [-3.22, 5.91, 16.57], [-2.52, 4.37, 17.37], [-2.52, 7.28, 17.98], [-4.2, 7.45, 18.78], [-1.54, 8.65, 18.78], [-1.83, 5.74, 18.78], [-10.09, 5.83, 19.64], [-2.52, 4.36, 20.26], [-0.85, 7.14, 21.16], [-8.51, 5.93, 21.18], [-0.69, 4.45, 21.11], [-2.54, 7.25, 22.04], [-0.01, 5.74, 22.43], [-1.58, 6.07, 23.37], [-3.98, 7.1, 23.39], [-1.69, 0.03, 23.45], [-0.56, 7.62, 24.82], [-5.57, 3.59, 43.37], [-1.38, 1.07, 43.17], [-4.01, 2.45, 43.15], [-6.95, 8.2, 42.74], [-3.9, 5.66, 42.09], [-6.5, 2.21, 42.19], [-0.64, 0.9, 41.29], [-3.14, 7.36, 41.43], [-4.91, 8.09, 40.86], [-2.41, 0.3, 40.58], [-4.46, 2.0, 40.37], [-2.35, 3.73, 39.93], [-4.91, 4.65, 39.54], [-5.67, 7.54, 39.09], [-8.18, 0.98, 39.04], [-6.41, 1.7, 38.46], [-3.94, 6.99, 38.24], [-1.87, 8.72, 37.89], [-3.94, 1.62, 37.53], [-1.39, 2.58, 37.33], [-5.68, 1.08, 36.71], [-3.16, 3.26, 36.71], [-4.92, 3.94, 36.08], [-7.41, 0.53, 35.89], [-4.44, 6.54, 35.53], [-7.41, 3.81, 35.17], [-4.92, 0.39, 34.98], [-5.68, 3.26, 34.35], [-3.16, 1.08, 34.35], [-1.39, 1.76, 33.72], [-3.95, 2.71, 33.53], [-6.92, 8.72, 33.17], [-3.94, 5.99, 32.81], [-6.43, 2.58, 32.62], [-0.64, 1.08, 31.99], [-3.16, 7.63, 31.99], [-4.92, 8.31, 31.37], [-2.37, 0.53, 31.17], [-4.42, 2.21, 30.88], [-2.36, 3.86, 30.44], [-4.94, 4.81, 30.25], [-5.69, 7.74, 29.62], [-8.2, 1.21, 29.64], [-6.46, 2.01, 29.09], [-3.95, 7.16, 28.83], [-1.72, 0.11, 28.36], [-3.84, 1.83, 28.28], [-1.31, 2.74, 27.82], [-5.57, 1.31, 27.48], [-3.11, 3.34, 27.22], [-4.88, 3.91, 26.53], [-7.22, 0.91, 26.35], [-4.47, 6.52, 26.3], [-7.46, 4.42, 25.93], [-4.72, 0.37, 25.95], [-3.09, 0.4, 24.84], [-0.53, 7.96, 43.37], [-6.42, 5.44, 43.17], [-9.05, 6.82, 43.15], [-1.91, 3.83, 42.74], [-8.94, 1.29, 42.09], [-1.45, 6.57, 42.19], [-5.69, 5.27, 41.29], [-8.18, 3.0, 41.43], [-9.95, 3.72, 40.86], [-7.46, 4.67, 40.58], [-9.51, 6.37, 40.37], [-7.39, 8.1, 39.93], [-9.96, 0.28, 39.54], [-0.62, 3.17, 39.09], [-3.13, 5.35, 39.04], [-1.36, 6.07, 38.46], [-8.98, 2.62, 38.24], [-6.92, 4.35, 37.89], [-8.99, 5.99, 37.53], [-6.43, 6.95, 37.33], [-0.64, 5.44, 36.71], [-8.2, 7.63, 36.71], [-9.97, 8.31, 36.08], [-2.37, 4.89, 35.89], [-9.48, 2.17, 35.53], [-2.36, 8.18, 35.17], [-9.96, 4.76, 34.98], [-0.63, 7.63, 34.35], [-8.2, 5.44, 34.35], [-6.44, 6.13, 33.72], [-8.99, 7.08, 33.53], [-1.87, 4.35, 33.17], [-8.99, 1.62, 32.81], [-1.39, 6.95, 32.62], [-5.68, 5.44, 31.99], [-8.2, 3.26, 31.99], [-9.97, 3.94, 31.37], [-7.41, 4.89, 31.17], [-9.49, 6.59, 30.83], [-7.41, 8.31, 30.45], [-9.94, 0.46, 30.25], [-0.62, 3.35, 29.6], [-3.18, 5.5, 29.64], [-1.42, 6.17, 29.06], [-8.98, 2.82, 28.77], [-6.97, 4.57, 28.47], [-9.13, 6.55, 28.07], [-6.5, 7.19, 27.87], [-0.67, 5.76, 27.25], [-8.19, 8.04, 27.12], [-9.82, 0.01, 26.27], [-2.26, 4.85, 26.22], [-9.49, 2.59, 25.82], [-2.24, 7.8, 25.96], [-10.02, 5.68, 25.45], [-8.18, 5.85, 24.81]], "largest_force_eV_per_A": 0.044}, "notes_on_the_results": {"warnings": ["Alone, the slab of BaAu₂O₄ has states deep in its gap, as a face that isn't fully reconstructed does. Its bare levels, the dipole and the work may therefore be far from a real surface's, and so may the line-up where the crystals hardly bond.", "The joined cell has rearranged, moving an atom of Mg in MgTiO₃ by 1.8 Å, and another search could end elsewhere.", "Alone, the slab of MgTiO₃ has rearranged, moving an atom of Mg by 1.3 Å. Its bare levels are that slab's, and the work is measured against it.", "Alone, the slab of BaAu₂O₄ has rearranged, moving an atom of O by 2.7 Å. Its bare levels are that slab's, and the work is measured against it."]}, "run_times": ["structure search with the learned potential PET-MAD and D3 (272 atoms): 894 s on 16 vCPUs (AMD EPYC).", "r²SCAN+rVV10 potentials and edges of a bulk crystal in our DFT code, 2 runs (10 to 14 atoms): 5 to 7 s each on 16 vCPUs (AMD EPYC).", "HSE06 band edges of a bulk crystal in our DFT code, 2 runs (10 to 14 atoms): 7 to 18 s each on 16 vCPUs (AMD EPYC, Intel Xeon).", "r²SCAN+rVV10 relaxation of a slab in our DFT code, 3 runs (112 to 272 atoms): 126 to 1,097 s each on 16 vCPUs (Intel Xeon).", "r²SCAN+rVV10 single point of a slab in our DFT code, 3 runs (112 to 272 atoms): 101 to 682 s each on 16 vCPUs (AMD EPYC, Intel Xeon)."]}